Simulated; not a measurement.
{"material": "Fd-3m LaRu₂(111) on R3m MoS₂(0001)", "family": "metals on semiconductors and insulators", "design": {"substrate": "MoS2 R3m", "film": "LaRu2", "fit": 1}, "method": "One abrupt interface between two stoichiometric slabs in vacuum, at 0 K, with the film strained to the substrate. Indices are on the axes of each space group's standard setting. Each crystal was relaxed beforehand in r²SCAN+rVV10 in VASP. The learned potential PET-MAD ranked its faces and endings, and with D3 chose the arrangement, and but for magnetic metals and some other magnets set the film's thinning and inner displacements and each slab's far face, which DFT holds as they are. r²SCAN+rVV10 in our DFT code (PAW, 480 eV, dipole correction) relaxed up to 6 Å on each side of the interface, and the same atoms of each slab alone, for up to three pairs of endings. The values are those of the pair with the highest work of separation less the cost of its two cuts, which is the potential's less what the bare slabs gain in DFT. Band edges are those of the unstrained bulk crystals in HSE06, plus any spin–orbit shift from r²SCAN in VASP, lined up by the atoms' potentials in each slab's middle, and followed to the interface along any field there.", "check_against_measurements": {"summary": "The barriers were compared with published measurements on 249 pairs, whatever face was measured and with a pair's two barriers related by its measured gap, and were 0.45 eV off for electrons and 0.53 for holes (root mean square), with the largest misses on wide gaps. Their differences between two substrates under one metal beat predicting none, though for electrons only narrowly without the gaps of over 5 eV, but those between two metals on one substrate didn't: they were 0.44 eV off against 0.38, though 70% of those measured at 0.2 eV or more had the right sign. The works were compared with those of 62 pairs, mostly from liquid drops on ceramics or glass and then raised by 28% (the median by which the solid metals' calculated surface energies exceed their liquids' measured surface tensions), and were 0.76 J/m² too high on average, most of all on nitrides, SiC and diamond, and their differences were worse than predicting none (1.04 against 0.54 J/m²). The dipole is unchecked. Where two metals' barriers were calculated to differ by 0.65 eV or more, the measured difference was typically a third of that, so a ranking of metals is the calculation's, and may not hold in real contacts. The 25 electron barriers that were calculated at 0.6 eV or less, with 1.5 eV or more for holes, were 0.5 eV too low on average. About a fifth of the library was added after this comparison: most of its magnets, ordered alloys and semimetals, every crystal of over 24 atoms, and those with Pr, Nd or a noble gas. Eleven electron barriers with those metals, seven of them Cr's, were then 0.77 eV off, or 0.43 without Cr on BN, which was 2.2 eV too low. Three more were stopped unfinished.", "properties": {"electron barrier": {"bar": "missed, with an error in a change of substrate of 0.63 eV, against a bar of 0.40 and 1.31 for predicting no change", "least_change_taken_as_resolved": "0.65 eV"}, "hole barrier": {"bar": "missed, with an error in a change of substrate of 0.80 eV, against a bar of 0.40 and 1.71 for predicting no change", "least_change_taken_as_resolved": "0.8 eV"}}, "failed": {"a barrier's change between two metals on one substrate": "an error of 0.44 eV, against a bar of 0.40 and 0.38 for predicting no change", "work of separation": "an error in a change of 1.04 J/m², against a bar of 0.45 and 0.54 for predicting no change"}}, "known_limit": "Against measurements of liquid metals on crystals with a gap, this method's works of separation did worse than predicting no change. They are those of ideal, clean faces, and can be many times the measured ones, above all on diamond, SiC and nitrides. Our DFT code often warns that a k-mesh, which is shifted off Γ, lacks the crystal's symmetry. For 107 bulk crystals with that warning, the HSE06 gaps were within 0.1 eV of VASP's. Its effect on the slabs is untested.", "warnings": ["Nothing tests how far the two crystals would react in time, or whether this interface could be grown. Other faces, endings or oxygen contents can give very different values."], "substrate": {"formula": "MoS2", "space_group": "R3m", "lattice_lengths_A": [3.178, 3.178, 18.608], "face": "(0001)", "cells_in_the_ending": 1, "outer_planes_before_relaxing": "S, Mo at 1.6 Å", "on_the_relaxed_bare_face": "each element's outermost atom lies at a depth of 0.0 Å for S and 1.6 Å for Mo", "hse06_gap_eV": 1.41, "r2scan_rvv10_gap_without_spin_orbit_coupling_eV": 1.02, "spin_orbit_coupling_included": true, "bare_ionisation_energy_eV": 5.74, "bare_electron_affinity_eV": 4.33}, "film": {"formula": "LaRu2", "space_group": "Fd-3m", "lattice_lengths_A": [7.657, 7.657, 7.657], "face": "(111)", "cells_in_the_ending": 1, "outer_planes_before_relaxing": "Ru, La at 0.6 Å, Ru₃ at 2.2 Å", "on_the_relaxed_bare_face": "each element's outermost atom lies at a depth of 0.0 Å for La and 0.0 Å for Ru", "note": "The lattice lengths are the unstrained crystal's, and the bare levels the strained film's.", "bare_work_function_eV": 2.85}, "fit": "1 cell of LaRu₂(111) on 3 of MoS₂(0001), with [1-10] along [10-10], in 26.2 Å² and 54 atoms; the film is strained by +1.6% and +1.6% in the plane and −2.6% along its normal", "values": {"electron_barrier_eV": 0.38, "hole_barrier_eV": 1.03, "work_of_separation_J_per_m2": 1.33, "shortest_distance_across_A": 2.63, "interface_dipole_eV": -1.86}, "standard_errors": {}, "definitions": {"electron_barrier_eV": "The substrate's conduction edge less the Fermi level.", "hole_barrier_eV": "The Fermi level less the substrate's valence edge.", "work_of_separation_J_per_m2": "The energy to part the interface into two relaxed slabs, with the film still strained.", "shortest_distance_across_A": "The shortest distance between an atom of the substrate and one of the film.", "interface_dipole_eV": "How far joining raises the film's levels against the substrate's, from where a common vacuum level puts them."}, "search": ["the learned potential PET-MAD, with D3's dispersion, relaxed 32 placings of 2 pairs of endings, and has a work of separation of 1.75 J/m² for this one", "MoS₂ ends, before relaxing and in one cell of its face, in S, Mo at 1.6 Å", "LaRu₂ ends, before relaxing and in one cell of its face, in Ru, La at 0.6 Å, Ru₃ at 2.2 Å"], "other_endings": ["in the same DFT with LaRu₂ ending in La, Ru₃ at 1.7 Å, which ranks 0.33 J/m² behind: electron barrier 0.33 eV, hole barrier 1.08 eV, dipole −2.57 eV and work of separation 0.94 J/m², with a bare work function of 2.09 eV for LaRu₂ and La–S nearest across (its joined cell's furthest atom, of Ru, moved 0.45 Å)"], "bonding": "shortest distance across 2.63 Å (Ru–S, the film's atom first); contacts within 1.17 times their covalent radii and 0.7 Å of both atoms' shortest: Ru–S 11.4 per nm² at 2.63–2.67 Å, La–S 11.4 per nm² at 2.92 Å", "structure": {"cell_A": [[0.0, 5.504, 0.0], [-4.766, -2.752, 0.0], [0.0, 0.0, 50.4]], "symbols": "S Mo S S Mo S S Mo S S Mo S S Mo S S Mo S S Mo S S Mo S S Mo S S Mo S S Mo S S Mo S La Ru Ru Ru La Ru La Ru Ru Ru La Ru La Ru Ru Ru La Ru", "substrate_atoms": 36, "positions_from_the_learned_potential_A": [[-1.59, 0.93, 7.38], [-1.59, 2.76, 8.94], [-1.59, 0.93, 10.49], [-3.18, 0.0, 13.53], [-3.18, 1.83, 15.08], [-3.18, 0.0, 16.64], [-3.18, 1.83, 19.73], [-1.59, 0.92, 21.28], [-3.18, 1.83, 22.84], [-1.59, 0.89, 25.83], [-1.59, 2.74, 27.37], [-1.54, 0.95, 28.98], [-3.18, -1.83, 7.38], [-3.18, 0.01, 8.94], [-3.18, -1.82, 10.49], [-0.0, 0.0, 13.53], [-0.0, 1.83, 15.08], [-4.77, -2.75, 16.64], [-4.77, -0.92, 19.73], [-3.18, -1.83, 21.28], [-4.77, -0.92, 22.84], [-3.18, 3.66, 25.83], [-3.17, -0.02, 27.41], [-3.15, 3.59, 28.99], [-0.0, 3.68, 7.38], [-0.0, 0.01, 8.94], [-0.0, 3.68, 10.49], [-1.59, 2.75, 13.53], [-1.59, 4.59, 15.08], [-1.59, 2.75, 16.64], [-1.59, 4.59, 19.73], [-0.0, 3.67, 21.28], [-1.59, 4.59, 22.84], [-4.75, 0.9, 25.83], [-4.76, 2.74, 27.39], [-0.06, 3.67, 28.99], [-0.0, 0.04, 43.02], [-2.37, 4.12, 41.54], [-0.0, 2.78, 41.53], [-2.37, 1.42, 41.54], [-0.01, 0.03, 39.82], [-3.19, 0.03, 39.42], [-1.6, 2.78, 38.8], [-3.97, 1.4, 37.21], [-1.59, 0.02, 37.21], [-3.97, -1.35, 37.2], [-1.58, 2.77, 35.5], [-4.76, -2.74, 35.18], [-3.17, 0.01, 34.48], [-0.73, 1.28, 32.8], [-3.28, 2.75, 32.81], [-0.73, 4.24, 32.8], [-3.18, -0.01, 31.16], [-1.57, 2.75, 31.0]], "relaxed_positions_A": [[-1.59, 0.93, 7.38], [-1.59, 2.76, 8.94], [-1.59, 0.93, 10.49], [-3.18, 0.0, 13.53], [-3.18, 1.83, 15.08], [-3.18, 0.0, 16.64], [-3.18, 1.83, 19.73], [-1.59, 0.92, 21.28], [-3.18, 1.83, 22.84], [-1.59, 0.9, 25.86], [-1.59, 2.74, 27.4], [-1.54, 0.95, 29.01], [-3.18, -1.83, 7.38], [-3.18, 0.01, 8.94], [-3.18, -1.82, 10.49], [0.0, 0.0, 13.53], [0.0, 1.83, 15.08], [-4.77, -2.75, 16.64], [-4.77, -0.92, 19.73], [-3.18, -1.83, 21.28], [-4.77, -0.92, 22.84], [-3.18, 3.67, 25.87], [-3.17, -0.01, 27.43], [-3.16, 3.6, 29.01], [-0.0, 3.68, 7.38], [-0.0, 0.01, 8.94], [-0.0, 3.68, 10.49], [-1.59, 2.75, 13.53], [-1.59, 4.59, 15.08], [-1.59, 2.75, 16.64], [-1.59, 4.59, 19.73], [0.0, 3.67, 21.28], [-1.59, 4.59, 22.84], [-4.75, 0.91, 25.87], [-4.76, 2.74, 27.42], [-0.06, 3.68, 29.02], [-0.0, 0.03, 43.01], [-2.37, 4.11, 41.53], [-0.01, 2.77, 41.52], [-2.38, 1.41, 41.53], [-0.02, 0.02, 39.81], [-3.19, 0.02, 39.42], [-1.6, 2.77, 38.79], [-3.98, 1.39, 37.2], [-1.59, 0.01, 37.2], [-3.98, -1.36, 37.2], [-1.59, 2.76, 35.53], [-4.77, -2.75, 35.2], [-3.18, -0.0, 34.52], [-0.74, 1.28, 32.82], [-3.28, 2.76, 32.82], [-0.72, 4.24, 32.83], [-3.17, -0.0, 31.24], [-1.57, 2.77, 30.97]], "largest_force_eV_per_A": 0.062}, "run_times": ["structure search with the learned potential PET-MAD and D3 (54 atoms): 125 s on 16 vCPUs (AMD EPYC).", "r²SCAN+rVV10 potentials and edges of a bulk crystal in our DFT code (3 atoms): 9 s on 16 vCPUs (AMD EPYC).", "HSE06 band edges of a bulk crystal in our DFT code (3 atoms): 17 s on 16 vCPUs (AMD EPYC).", "r²SCAN+rVV10 relaxation of a slab in our DFT code, 3 runs (36 to 54 atoms): 31 to 802 s each on 16 vCPUs (Intel Xeon).", "r²SCAN+rVV10 single point of a slab in our DFT code, 3 runs (36 to 54 atoms): 58 to 419 s each on 16 vCPUs (Intel Xeon).", "r²SCAN+rVV10 relaxation of a slab in our DFT code, 2 runs (18 atoms): 130 to 246 s each on 16 vCPUs (Intel Xeon).", "r²SCAN+rVV10 single point of a slab in our DFT code, 2 runs (18 atoms): 67 to 266 s each on 16 vCPUs (AMD EPYC, Intel Xeon)."]}